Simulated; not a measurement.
{"formula": "BaNiGa3", "space_group": "Cmcm", "property": "plasma frequency and Fermi velocity", "method": {"name": "r²SCAN", "program": "The DFT code and BoltzTraP2 26.3.1", "known_error": "In our tests on 28 metals, its plasma frequencies missed the measured ones by 13% in the median and were mostly too high, most of all in the magnets Fe and FeSn, at 1.7 and 2.6 times the measured."}, "notes": ["BoltzTraP2 interpolated the bands from 2987 irreducible k-points. The sums over the Fermi surface are at 300 K, without spin–orbit coupling. The plasma frequency is Drude's, unscreened. All electrons are taken to have one mean free path λ, which isn't calculated. Correlations that make electrons heavier are left out."], "structure": {"cell": {"a": 6.375, "b": 10.318, "c": 6.351}, "sites": [["Ba", "4c", 0, 0.2356, 0.25], ["Ni", "4c", 0, 0.6217, 0.25], ["Ga", "4c", 0, 0.8599, 0.25], ["Ga", "8e", 0.2842, 0, 0]], "relaxed_in": "r²SCAN", "starting_structure": "a guess, made by putting other elements into a structure that a learned potential had relaxed, and scaling its cell"}, "values": {"plasma_frequency_eV": 4.0, "rms_fermi_velocity_1e5_m_per_s": 4.99, "resistivity_times_mean_free_path_1e-16_ohm_m2": 16.4, "lowest_plasma_frequency_eV": 3.53, "highest_plasma_frequency_eV": 4.43, "resistivity_times_mean_free_path_along_best_axis_1e-16_ohm_m2": 13.3, "resistivity_times_mean_free_path_along_worst_axis_1e-16_ohm_m2": 21.7}, "ground_state": {"method": "r²SCAN", "program": "dft", "energy_above_hull_meV_per_atom": 104, "magnetic_order": "none"}, "notes_on_the_results": {"notes": ["The plasma frequency is 4.43 eV along c, 3.98 along a and 3.53 along b, with a root mean square of 4.00. On their own k-mesh, these sums have 0.51 states per eV and atom at the Fermi level.", "The resistivity times λ is 13.3 × 10⁻¹⁶ Ω m² along c, 16.0 along a and 21.7 along b, with a harmonic mean of 16.4."]}, "run_times": {"this_property": ["r²SCAN single point with band energies, 10 runs (10 atoms, 240 k-points): from 9 s (bands at 76 k-points) to 45 s (bands at 1,494 k-points) on 16 vCPUs (AMD EPYC), summing to 3.7 min.", "BoltzTraP2, band interpolation and Boltzmann transport, 5 runs (10 atoms, 6 bands): from 6 s (76 irreducible k-points) to 50 s (2,987 irreducible k-points) on 4 vCPUs (AMD EPYC), summing to 87 s.", "Together these used 64 vCPU-minutes."]}}